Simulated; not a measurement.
{"reaction": "TiI4 + H → TiI3 + HI", "what": "Abstraction in the gas: H takes I from Ti.", "about": "One reaction of two uncharged molecules in the gas. The first is a precursor for atomic layer or chemical vapour deposition, a fragment of one or the product of its earlier exchanges, and the other a co-reactant, etchant, by-product or radical that it may meet. Such reactions run where doses overlap, and are only analogues of those on a surface. The reaction was listed by rule, so the same pair may react faster in another way, and its molecules may never have been made. Each is taken as a monomer, though some, such as BH3 and many of Al's, dimerise. Formulas show which atoms are joined, and no multiple bonds.", "method": {"program": "PySCF 2.15.1, in Gaussian basis sets with density fitting. Elements beyond Kr have scalar-relativistic core potentials, and lighter ones no relativity.", "search": "The learned potential OrbMol-v2 searched each molecule's shapes, conformers and spins. It sought the path from random guesses with the bonds half made, and by drawing the free molecules together, and followed each saddle down on both sides. Isomers of one complex are taken to interconvert freely.", "structures": "The lowest few forms of each molecule and the lowest path's saddles were relaxed in ωB97X-D3(BJ), in def2-TZVP with def2-SVP on C and H. So were that path's intermediates, and the reactants' complex and the deepest one where the potential binds them by over 34 kJ/mol, in one whole spin. That functional also gave the harmonic vibrations (by finite differences), the dipoles, the Mayer bond orders and the Hirshfeld charges, whose free atoms are spherical, spin-restricted Hartree–Fock ones.", "energies": "Single points on those structures in def2-TZVPD, with no counterpoise correction. ωB97M-V is the main method, and each molecule has the spin that is lowest in it. Open shells are unrestricted, and so is a singlet saddle, pair's complex or molecule with a partly filled d shell, where ωB97X-D3(BJ) finds that lower. Those states were tested for stability only in that functional, from which the others start. The d⁰ molecules of Cr, Ru and Os were tested too, unless a doubt says otherwise, but are taken as open shells only where all four functionals prefer that by 8 kJ/mol or more, since exact exchange favours it. Other singlet molecules are restricted and untested. r²SCAN has no exact exchange, and usually puts barriers too low. Spin–orbit coupling is left out, but for the levels of free O, OH and halogen atoms, which are from separate first-order PBE0 runs in our DFT code.", "CCSD(T)": "On restricted Hartree–Fock orbitals with a frozen core, in def2-TZVPP, plus MP2's change on going to def2-QZVPP. It isn't extrapolated to a complete basis. Transition metals' outer s and p shells, and the d shells of Ga to Br and In to I, are correlated in these valence bases with no counterpoise correction, which overbinds their saddles and complexes (by up to 26 kJ/mol, or 39%, in a few tests in MP2).", "thermal_terms": "Ideal gases at 1 bar, of rigid rotors with unscaled harmonic vibrations, each in one conformer. The entropy of modes under about 100 cm⁻¹ is damped by Grimme's formula. All the methods share these terms.", "rates": "Transition-state theory from the free reactants over each saddle, with Eckart's tunnelling. That is in series with their meeting, as hard spheres 5 Å across, and with the products' parting, by detailed balance with such a meeting (or for a single product, with its falling apart at kT/h). They're forward rates, in the limit of high pressure, with any complex in a steady state. An error of 10 kJ/mol changes one eightfold at 300 °C. The shared entropies' error can be tenfold too, and isn't in the spread."}, "known_errors": ["Against measurements on small molecules, ωB97M-V missed three of our five marks. Its reaction enthalpies are off by 7 kJ/mol on average (8%) in 27 cases with no transition metal, which passed, and by 20 (24%) in 14 with one, which missed. Its 16 rates of abstraction are off threefold on average, which passed. Its 12 other rates are off twentyfold, and their changes between like cases by 106%, which missed. The worst are its only two of transition metals: Ti(NMe2)4 with NH3 is ten million times too slow, for no known reason, and Fe(CO)4 with H2, which changes spin, 20,000 times too fast. Its 20 activation energies are off by 7 kJ/mol (42%), which missed. In that order CCSD(T), which lacks that Ti case, is off by 6%, 16%, elevenfold, eightfold and 21%. Four more cases have no calculated rate. Nearly all the rates are of silanes and germanes, and none is of Mo, W, Ru, Rh or Ir, nor of an exchange between centres, a silylation, an addition to an oxo or a transfer of O.", "In 47 random cases with a rate, most of them small, a separate search from other random starts gave one over ten times higher in 1 (2%), by 300,000 times, and over ten times lower in 2.", "DFT refines only the potential's lowest saddle for a stage, unless that fails. "], "molecules": {"TiI4": {"spin": "singlet", "reacting_bonds": ["Ti–I 2.49 Å, order 1.33"], "dipole_D": 0.0, "symmetry_number": 12}, "H": {"spin": "doublet", "dipole_D": 0.0, "symmetry_number": 1}, "TiI3": {"spin": "doublet", "dipole_D": 0.0, "symmetry_number": 6}, "HI": {"spin": "singlet", "reacting_bonds": ["H–I 1.61 Å, order 0.99"], "dipole_D": 0.51, "symmetry_number": 1}}, "reaction_enthalpy_at_298_K_kJ_mol": {"ωB97M-V": -101.5, "PBE0-D3(BJ)": -63.4, "r²SCAN-D4": -39.1, "CCSD(T)": -49.8, "range": "62.4 kJ/mol, 98% of their mean size", "signs": "agree"}, "of_which_zero_point_kJ_mol": 11.3, "reaction_entropy_at_298_K_J_mol_K": 63.8, "ωB97M-V_reaction_free_energy_at_1_bar_kJ_mol": {"100 °C": -125.8, "200 °C": -132.6, "300 °C": -139.1, "400 °C": -145.6}, "paths": [{"whole_spin": "doublet", "tries": 264, "path": "The lowest found. A lower one may exist.", "stages": [{"saddle_between": "the reactants' complex and the products' complex, by descents in DFT", "imaginary_mode_cm-1": "173i", "enthalpy_over_the_free_reactants_at_298_K_kJ_mol": {"ωB97M-V": 2.8, "PBE0-D3(BJ)": -4.3, "r²SCAN-D4": -8.9, "CCSD(T)": -0.7, "range": "11.7 kJ/mol, of values near zero", "signs": "differ"}, "of_which_zero_point_kJ_mol": 2.4, "entropy_at_298_K_J_mol_K": -79.6, "parting": ["Ti–I 2.49 Å, order 1.33"], "forming": ["H–I 3.29 Å, order 0.00"], "charge_on_the_first_reactants_atoms_e": -0.03, "spin_on_them": 0.15, "structure_Å": "Ti 0.00 0.00 0.00; I 0.03 1.69 1.83; I -2.33 -0.49 -0.72; I 0.98 -2.11 0.89; I 1.39 0.74 -1.93; H -1.20 2.58 -1.08"}], "lowest_complexes_found": [{"what": "the products' complex", "enthalpy_over_the_free_reactants_at_298_K_kJ_mol": {"ωB97M-V": -138.1, "PBE0-D3(BJ)": -104.6, "r²SCAN-D4": -70.7, "range": "67.4 kJ/mol, 65% of their mean size", "signs": "agree"}, "entropy_at_298_K_J_mol_K": -66.4, "parting": ["Ti–I 2.73 Å, order 0.57"], "forming": ["H–I 1.62 Å, order 0.95"], "charge_on_the_first_reactants_atoms_e": -0.09, "spin_on_them": 1.0}]}], "rates": {"°C": [100, 200, 300, 400], "log10_rate_constant_cm3_per_molecule_and_s": {"ωB97M-V": [-10.9, -10.7, -10.5, -10.3], "PBE0-D3(BJ)": [-10.0, -9.9, -9.9, -9.8], "r²SCAN-D4": [-9.4, -9.4, -9.5, -9.5], "CCSD(T)": [-10.5, -10.3, -10.2, -10.1], "range": [1.5, 1.3, 1.0, 0.8]}, "ωB97M-V_log10_chance_per_collision": [-2.3, -2.1, -1.9, -1.8], "ωB97M-V_limited_at_300_°C_by": "a saddle", "ωB97M-V_tunnelling_factor_at_the_highest_saddle": [1.0, 1.0, 1.0, 1.0]}, "notes_on_the_results": {"doubts": ["TiI4 didn't converge in PW6B95-D3(BJ)."]}, "run_times": ["search over shapes, conformers and spins, with the learned potential OrbMol-v2, 3 runs (2 to 5 atoms): 7 to 17 s each on 4 vCPUs (AMD EPYC, Intel Xeon).", "ωB97X-D3(BJ) relaxations and vibrations, and single points in four functionals, in PySCF (5 atoms): 1,523 s on 8 vCPUs (Intel Xeon).", "ωB97X-D3(BJ) relaxations and vibrations, and single points in four functionals, in PySCF, 2 runs (1 to 2 atoms): 3 to 11 s each on 4 vCPUs (AMD EPYC).", "ωB97X-D3(BJ) relaxations and vibrations, and single points in four functionals, in PySCF (4 atoms): 808 s on 16 vCPUs (AMD EPYC).", "search for a reaction's path, with the learned potential OrbMol-v2, 2 runs (6 atoms): 149 to 282 s each on 16 vCPUs (AMD EPYC).", "ωB97X-D3(BJ) saddle search and vibrations, and single points in four functionals, in PySCF (6 atoms): 2,820 s on 8 vCPUs (Intel Xeon).", "ωB97X-D3(BJ) relaxation of a complex, its vibrations, and single points in four functionals, in PySCF (6 atoms): 1,178 s on 8 vCPUs (Intel Xeon).", "CCSD(T) in a triple-zeta basis, and MP2 in that and a quadruple-zeta one, in PySCF (6 atoms): 6,102 s on 32 vCPUs (Intel Xeon).", "CCSD(T) in a triple-zeta basis, and MP2 in that and a quadruple-zeta one, in PySCF, 2 runs (4 to 5 atoms): 2,501 to 3,344 s each on 16 vCPUs (AMD EPYC).", "CCSD(T) in a triple-zeta basis, and MP2 in that and a quadruple-zeta one, in PySCF, 2 runs (1 to 2 atoms): 2 to 5 s each on 4 vCPUs (AMD EPYC)."]}